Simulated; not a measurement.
{"series": "Paramagnetic W on a cation's site, where that cation's formal charge and the defect's charge add to +3, with S = 1/2", "what_changes": "the host or the site, and with them perhaps the atom that holds the spin", "about": "These values are gathered from the members' own records, and the series may have further members that aren't given here. A pair of members is compared in the methods that have both. The methods disagree on it if two put it in opposite orders, each by more than any stated margin, and it's otherwise too close to tell if one is within that margin. Signs are counted likewise. A percentage is null where the mean size is within the margin. Agreement between methods doesn't show that they're right.", "quantities": [{"quantity": "the isotropic hyperfine coupling of ¹⁸³W, in MHz", "methods_and_checks": ["These are calculated by DFT in VASP, in HSE06, a dielectric-dependent PBE0, r²SCAN and PBEsol, all at HSE06's static structure, with no spin–orbit coupling. Even in the hybrids, a small isotropic part can be off by tens of per cent or more for that reason, as each record's tests on radicals show. Each cell has one k-point. For the same spin density a coupling goes as 1/S. Against measured couplings, HSE06's median error in size was 7% for nuclei other than transition-metal guests' own, which passed our check, and 39% for those, which missed it: d³ and d⁵ ions were too small, and the d⁷ and d⁸ ions of Co, Ni and Cu too large."], "members": [{"member": "W_Ga(0) in zinc-blende GaAs", "note": "another state is close; the PAW file's error in its metal's a is large", "HSE06": -51.3, "DD-PBE0": -55.1, "PBEsol": -24.9}, {"member": "W_Ga(0) in zinc-blende GaP", "note": "the PAW file's error in its metal's a is large", "HSE06": -56.3, "DD-PBE0": -62.2, "PBEsol": -31.9}], "agreement": {"margin": 1.0, "all methods": {"on_each_member's_sign": {"agree": 2, "disagree": 0}, "on_each_pair's_order": {"agree": 1, "disagree": 0}}, "DD-PBE0 against HSE06": {"on_each_member's_sign": {"agree": 2, "disagree": 0}, "on_each_pair's_order": {"agree": 1, "disagree": 0}, "mean_difference": -4.85, "mean_absolute_difference_as_percent_of_the_mean_size": 9.0, "mean_absolute_difference_in_changes_between_members_as_percent_of_their_mean_size": 42.0}, "PBEsol against HSE06": {"on_each_member's_sign": {"agree": 2, "disagree": 0}, "on_each_pair's_order": {"agree": 1, "disagree": 0}, "mean_difference": 25.4, "mean_absolute_difference_as_percent_of_the_mean_size": 47.2, "mean_absolute_difference_in_changes_between_members_as_percent_of_their_mean_size": 40.0}}}, {"quantity": "the net spin in the space that is nearer to the guest than to any other atom, in electrons", "methods_and_checks": ["These are calculated by DFT in VASP, in HSE06, a dielectric-dependent PBE0, r²SCAN and PBEsol, all at HSE06's static structure, with no spin–orbit coupling. Even in the hybrids, a small isotropic part can be off by tens of per cent or more for that reason, as each record's tests on radicals show. Each cell has one k-point. For the same spin density a coupling goes as 1/S. Against measured couplings, HSE06's median error in size was 7% for nuclei other than transition-metal guests' own, which passed our check, and 39% for those, which missed it: d³ and d⁵ ions were too small, and the d⁷ and d⁸ ions of Co, Ni and Cu too large."], "members": [{"member": "W_Ga(0) in zinc-blende GaAs", "note": "another state is close; the PAW file's error in its metal's a is large", "HSE06": 0.826, "DD-PBE0": 0.766, "r²SCAN": 0.79, "PBEsol": 0.712}, {"member": "W_Ga(0) in zinc-blende GaP", "note": "the PAW file's error in its metal's a is large", "HSE06": 0.746, "DD-PBE0": 0.696, "r²SCAN": 0.71, "PBEsol": 0.633}], "agreement": {"margin": 0.02, "all methods": {"on_each_member's_sign": {"agree": 2, "disagree": 0}, "on_each_pair's_order": {"agree": 1, "disagree": 0}}, "DD-PBE0 against HSE06": {"on_each_member's_sign": {"agree": 2, "disagree": 0}, "on_each_pair's_order": {"agree": 1, "disagree": 0}, "mean_difference": -0.055, "mean_absolute_difference_as_percent_of_the_mean_size": 7.0, "mean_absolute_difference_in_changes_between_members_as_percent_of_their_mean_size": 12.5}, "r²SCAN against HSE06": {"on_each_member's_sign": {"agree": 2, "disagree": 0}, "on_each_pair's_order": {"agree": 1, "disagree": 0}, "mean_difference": -0.036, "mean_absolute_difference_as_percent_of_the_mean_size": 4.6, "mean_absolute_difference_in_changes_between_members_as_percent_of_their_mean_size": 0.0}, "PBEsol against HSE06": {"on_each_member's_sign": {"agree": 2, "disagree": 0}, "on_each_pair's_order": {"agree": 1, "disagree": 0}, "mean_difference": -0.113, "mean_absolute_difference_as_percent_of_the_mean_size": 14.4, "mean_absolute_difference_in_changes_between_members_as_percent_of_their_mean_size": 1.3}}}]}